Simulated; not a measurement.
{"material": "amorphous As₄₈S₅₂", "family": "chalcogenide glasses", "design": {"Ge": 0, "As": 48, "Sb": 0, "Si": 0, "Ga": 0, "chalcogens": {"S": 100}}, "nominal_atomic_percent": {"As": 48, "S": 52.0}, "method": "One small cell of this glass, which a learned potential quenched from the melt. r²SCAN-D3 in the DFT code relaxed the atoms without spin, in a cell whose volume the potential had set, and HSE06 was run on the result. A gap lies between a cell's highest filled and lowest empty levels at Γ. The gap without tail states leaves about four orbitals per hundred atoms out of each band. The formation energy is from the elements' crystals, with no correction. The quench is many orders of magnitude faster than any real melt's, and the glass has no hydrogen or pores, so a deposited film may be denser or lighter. This composition may crystallise or unmix when it is really melted. In tests r²SCAN-D3 lowered the potential's resting cells by 20 to 75 meV/atom, so the potential's structures are approximate.", "check_against_measurements": "None of these values has been checked against measurements.", "atoms_in_the_cell": {"As": 38, "S": 41}, "shows_crystalline_order": false, "formation_energy_ev_per_atom": -0.059, "r2scan_gap_ev": 1.178, "r2scan_gap_without_tail_states_ev": 2.045, "hse06_gap_ev": 1.627, "hse06_gap_without_tail_states_ev": 2.585, "relaxation": {"converged": true, "steps": 16, "energy_change_ev": -2.096, "largest_force_left_ev_per_angstrom": 0.045}, "structure_from_the_learned_potential": {"cubic_cell_side_angstrom": 12.947, "positions_angstrom": {"As": [[3.557, 7.843, 4.189], [4.451, 2.871, 7.902], [5.339, 12.334, 1.369], [9.794, 2.534, 1.013], [11.126, 9.57, 3.357], [10.907, 1.213, 5.654], [11.79, 6.895, 10.752], [4.037, 2.603, 0.389], [7.393, 8.823, 0.298], [3.158, 0.348, 3.574], [1.696, 10.452, 11.87], [2.569, 5.15, 2.675], [6.265, 6.036, 1.613], [0.252, 7.407, 8.683], [5.608, 8.801, 11.467], [10.453, 8.217, 6.628], [6.574, 4.079, 7.067], [12.301, 3.775, 10.629], [11.948, 6.175, 6.974], [4.482, 4.426, 4.217], [7.956, 10.207, 4.904], [5.935, 8.62, 7.23], [0.334, 6.796, 4.954], [1.968, 5.616, 9.131], [2.377, 7.583, 6.384], [4.613, 4.029, 10.122], [0.944, 12.496, 5.918], [11.497, 12.068, 11.914], [7.22, 12.015, 11.449], [3.944, 8.212, 0.312], [12.894, 0.737, 1.344], [6.55, 2.42, 10.245], [7.865, 5.265, 12.768], [8.709, 3.574, 4.322], [8.195, 9.148, 9.416], [8.565, 7.745, 5.002], [0.477, 0.557, 8.203], [4.46, 10.147, 4.675]], "S": [[10.61, 5.148, 9.966], [3.098, 0.265, 5.866], [12.919, 11.419, 9.026], [10.204, 9.599, 8.423], [0.66, 3.813, 8.748], [5.541, 1.065, 8.727], [5.143, 10.995, 11.583], [9.949, 7.62, 3.262], [11.261, 1.096, 7.914], [9.021, 1.741, 3.026], [7.873, 3.666, 8.883], [11.764, 9.692, 5.565], [2.174, 8.215, 11.877], [5.984, 3.986, 2.55], [0.079, 1.333, 4.83], [5.386, 0.584, 3.318], [6.86, 10.498, 8.165], [9.574, 4.79, 1.213], [7.326, 2.412, 5.729], [6.294, 9.807, 3.384], [9.39, 11.053, 3.423], [2.914, 5.489, 7.063], [7.395, 7.271, 8.421], [3.043, 11.025, 3.125], [11.029, 12.404, 1.177], [3.109, 2.783, 11.247], [0.964, 4.749, 4.247], [0.276, 5.466, 11.8], [1.779, 10.648, 9.55], [8.685, 7.303, 12.186], [4.043, 8.555, 8.334], [10.62, 3.457, 5.555], [2.212, 3.164, 1.623], [12.446, 10.012, 12.184], [3.478, 0.394, 0.5], [0.331, 0.547, 12.043], [8.618, 10.602, 12.57], [11.979, 2.812, 1.466], [6.941, 0.534, 0.234], [4.484, 5.993, 0.162], [5.307, 6.514, 4.719]]}}, "structure_relaxed_by_dft": {"cubic_cell_side_angstrom": 12.947, "positions_angstrom": {"As": [[3.544, 7.804, 3.943], [4.4, 2.948, 7.822], [5.165, 12.313, 1.298], [9.805, 2.653, 1.143], [11.143, 9.744, 3.336], [10.915, 1.244, 6.001], [11.829, 6.937, 10.592], [3.981, 2.711, 0.131], [7.808, 8.729, 0.317], [3.0, 0.169, 3.636], [1.745, 10.555, 12.097], [2.402, 5.169, 2.509], [6.375, 6.031, 1.499], [0.258, 7.667, 8.558], [5.854, 8.838, 11.471], [10.603, 8.193, 6.537], [6.689, 3.824, 7.187], [12.469, 3.852, 10.181], [12.055, 6.128, 6.973], [4.404, 4.475, 3.906], [7.853, 10.183, 4.824], [5.161, 8.554, 7.724], [0.354, 6.712, 4.83], [2.068, 6.017, 9.01], [2.197, 7.857, 6.045], [4.725, 4.05, 10.09], [0.977, 12.599, 6.243], [11.5, 12.094, 11.872], [7.452, 12.084, 11.607], [4.21, 8.406, 0.389], [12.812, 0.82, 1.34], [6.249, 2.054, 10.264], [7.951, 5.094, 12.76], [8.575, 3.449, 4.49], [7.849, 8.806, 9.225], [8.689, 7.782, 5.007], [0.641, 0.605, 8.592], [4.518, 9.994, 4.52]], "S": [[10.642, 5.176, 9.765], [3.158, 0.215, 5.898], [12.911, 11.432, 9.224], [10.108, 9.045, 8.502], [0.816, 4.181, 8.285], [5.079, 0.977, 8.678], [5.428, 11.055, 11.473], [10.102, 7.738, 3.3], [11.542, 1.426, 8.255], [8.973, 1.735, 3.095], [7.803, 3.147, 9.028], [11.833, 9.792, 5.497], [2.192, 8.319, 12.307], [6.029, 4.0, 2.384], [0.032, 1.334, 5.078], [5.206, 0.534, 3.276], [6.669, 10.336, 8.092], [9.534, 4.881, 1.44], [7.188, 2.147, 5.742], [6.354, 9.728, 3.182], [9.334, 11.047, 3.378], [3.22, 6.124, 7.025], [7.031, 7.119, 8.0], [2.899, 10.844, 3.178], [10.843, 12.665, 1.075], [2.904, 3.105, 11.097], [1.203, 4.656, 4.414], [0.372, 5.479, 11.53], [1.782, 10.648, 9.73], [8.568, 7.041, 11.855], [4.018, 8.412, 9.557], [10.502, 3.433, 5.744], [2.343, 3.008, 1.7], [12.52, 10.088, 12.36], [3.565, 0.488, 0.088], [0.284, 0.606, 12.009], [8.864, 10.377, 12.117], [12.004, 2.921, 1.573], [7.128, 0.26, 0.624], [4.497, 6.15, 0.199], [5.253, 6.496, 4.566]]}}, "run_times": ["a learned potential's quench at 0.5 K/ps in LAMMPS, 4 melts to a run, 4 runs (400 atoms): 5,148 to 5,227 s each on 4 vCPUs (Intel Xeon).", "a learned potential's quench of 6 small cells in LAMMPS (79 atoms): 231 s on 4 vCPUs (AMD EPYC).", "r²SCAN-D3 relaxation, 6 runs (79 to 80 atoms): 128 to 319 s each on 16 vCPUs (AMD EPYC, Intel Xeon).", "r²SCAN-D3 single point, 6 runs (79 to 80 atoms): 7 to 25 s each on 16 vCPUs (AMD EPYC, Intel Xeon).", "HSE06 single point, 6 runs (79 to 80 atoms): 21 to 62 s each on 16 vCPUs (AMD EPYC, Intel Xeon)."]}